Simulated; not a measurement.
{"formula": "Zr5Ga3O", "space_group": "P6_3/mcm", "property": "Bader charges", "method": {"name": "r²SCAN, with Bader's analysis of the density", "program": "our DFT code", "known_error": "In our tests on over 100 crystals, our DFT code's and VASP's mean charges of an element differed by 0.01 e in the median, and by about 0.3 e at most, in perchlorates, where our DFT code's match a calculation with all the electrons."}, "notes": ["Sites are numbered by element in the order of the structure's list, and are given only where an element's atoms differ by 0.05 e or more.", "A Bader charge is not an oxidation state: in a salt it's usually smaller, and in an alloy it also counts how the atoms share the space.", "Our own script averages the atoms' charges, and gives any maximum of the density on a bond between two like atoms of a non-metal or metalloid to those atoms.", "Electrons between the atoms, as in an electride, count as an atom's unless the density has a maximum there."], "structure": {"cell": {"a": 8.041, "c": 5.711}, "sites": [["Zr", "4d", "1/3", "2/3", 0], ["Zr", "6g", 0.2343, 0, 0.25], ["Ga", "6g", 0.6, 0, 0.25], ["O", "2b", 0, 0, 0]], "relaxed_in": "r²SCAN", "starting_structure": "a guess, made by putting other elements into another crystal's structure, and relaxing or resizing it with learned potentials"}, "values": {"mean_charges_e": {"Zr": 1.29, "Ga": -1.67, "O": -1.46}, "charges_of_unlike_sites_e": {"Zr1": 1.08, "Zr2": 1.43}, "mean_basin_volumes_Å3": {"Zr": 15.7, "Ga": 23.5, "O": 11.3}}, "ground_state": {"method": "r²SCAN", "program": "our DFT code", "energy_above_hull_meV_per_atom": 0, "magnetic_order": "none"}, "run_times": {"this_property": ["Our DFT code, r²SCAN single point with Bader charges (18 atoms, 324 k-points): 50 s on 4 vCPUs (AMD EPYC)."]}}